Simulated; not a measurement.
{"series": "Reactions at a model of a chloride (silica, as SiCl(OSiH3)3), at its Si–Cl: addition", "what_changes": "the molecule", "about": "These values are gathered from the members' own records, and the series may have further members that aren't given here. A pair of members is compared in the methods that have both. The methods disagree on it if two put it in opposite orders, each by more than any stated margin, and it's otherwise too close to tell if one is within that margin. Signs are counted likewise. A percentage is null where the mean size is within the margin. Agreement between methods doesn't show that they're right.", "quantities": [{"quantity": "the reaction's enthalpy at 298 K, in kJ/mol", "methods_and_checks": ["Single points in def2-TZVPD in PySCF, on ωB97X-D3(BJ) structures (or in a few cases ωB97X-V's) that the learned potential OrbMol-v2 proposed, with harmonic thermal terms. Each is one reaction of free molecules in the gas, which was listed by rule, and the pair may react faster in another way. Against measurements on small molecules, ωB97M-V missed three of our five marks. Its reaction enthalpies are off by 7 kJ/mol on average (8%) in 27 cases with no transition metal, which passed, and by 20 (24%) in 14 with one, which missed. Its 16 rates of abstraction are off threefold on average, which passed. Its 12 other rates are off twentyfold, and their changes between like cases by 106%, which missed. The worst are its only two of transition metals: Ti(NMe2)4 with NH3 is ten million times too slow, for no known reason, and Fe(CO)4 with H2, which changes spin, 20,000 times too fast. Its 20 activation energies are off by 7 kJ/mol (42%), which missed. In that order CCSD(T), which lacks that Ti case, is off by 6%, 16%, elevenfold, eightfold and 21%. Four more cases have no calculated rate. Nearly all the rates are of silanes and germanes, and none is of Mo, W, Ru, Rh or Ir, nor of an exchange between centres, a silylation, an addition to an oxo or a transfer of O. The second reactant is a small molecule that stands for one site of a surface, and its other groups only cap the bonds that would go on into the solid. It's free in the gas, so it lacks the solid's stiffness, crowding and neighbouring sites, and a cap that bends round and binds can set a value or a trend. Each molecule is taken as a monomer, though some dimerise, as many of Al's do. No site's model was checked against a measurement on a surface. So a small difference between two sites may be chance."], "members": [{"member": "MoO2Br2 + SiCl(OSiH3)3 → MoO(OSi(OSiH3)3)Br2Cl", "note": "In the product the new group has bent back and binds the metal again (Mo–O 2.69 Å, order 0.14), which lowers its enthalpy and entropy. A surface may not allow that, unless it's by a neighbouring group of the site itself.", "ωB97M-V": -39.9, "PW6B95-D3(BJ)": -57.2, "PBE0-D3(BJ)": -44.7, "r²SCAN-D4": -42.8}, {"member": "MoOCl4 + SiCl(OSiH3)3 → Mo(OSi(OSiH3)3)Cl5", "ωB97M-V": 39.1, "PW6B95-D3(BJ)": 6.2, "PBE0-D3(BJ)": 16.6, "r²SCAN-D4": 7.1}, {"member": "MoOF4 + SiCl(OSiH3)3 → Mo(OSi(OSiH3)3)ClF4", "ωB97M-V": 17.3, "PW6B95-D3(BJ)": -2.0, "PBE0-D3(BJ)": 5.9, "r²SCAN-D4": -11.2}, {"member": "RuO4 + SiCl(OSiH3)3 → RuO3(OSi(OSiH3)3)Cl", "note": "Its own record has doubts.", "ωB97M-V": 77.7, "PW6B95-D3(BJ)": 76.1, "PBE0-D3(BJ)": 82.1, "r²SCAN-D4": 75.5}], "agreement": {"margin": 4.0, "all methods": {"on_each_member's_sign": {"agree": 3, "disagree": 1}, "on_each_pair's_order": {"agree": 6, "disagree": 0}}, "PW6B95-D3(BJ) against ωB97M-V": {"on_each_member's_sign": {"agree": 3, "disagree": 0, "too_close_to_tell": 1}, "on_each_pair's_order": {"agree": 6, "disagree": 0}, "mean_difference": -17.8, "mean_absolute_difference_as_percent_of_the_mean_size": 40.9, "mean_absolute_difference_in_changes_between_members_as_percent_of_their_mean_size": 25.6}, "PBE0-D3(BJ) against ωB97M-V": {"on_each_member's_sign": {"agree": 4, "disagree": 0}, "on_each_pair's_order": {"agree": 6, "disagree": 0}, "mean_difference": -8.58, "mean_absolute_difference_as_percent_of_the_mean_size": 24.8, "mean_absolute_difference_in_changes_between_members_as_percent_of_their_mean_size": 23.3}, "r²SCAN-D4 against ωB97M-V": {"on_each_member's_sign": {"agree": 3, "disagree": 1}, "on_each_pair's_order": {"agree": 6, "disagree": 0}, "mean_difference": -16.4, "mean_absolute_difference_as_percent_of_the_mean_size": 37.7, "mean_absolute_difference_in_changes_between_members_as_percent_of_their_mean_size": 30.7}}}, {"quantity": "the enthalpy of the fastest path's highest saddle over the free reactants at 298 K, in kJ/mol", "methods_and_checks": ["Single points in def2-TZVPD in PySCF, on ωB97X-D3(BJ) structures (or in a few cases ωB97X-V's) that the learned potential OrbMol-v2 proposed, with harmonic thermal terms. Each is one reaction of free molecules in the gas, which was listed by rule, and the pair may react faster in another way. Against measurements on small molecules, ωB97M-V missed three of our five marks. Its reaction enthalpies are off by 7 kJ/mol on average (8%) in 27 cases with no transition metal, which passed, and by 20 (24%) in 14 with one, which missed. Its 16 rates of abstraction are off threefold on average, which passed. Its 12 other rates are off twentyfold, and their changes between like cases by 106%, which missed. The worst are its only two of transition metals: Ti(NMe2)4 with NH3 is ten million times too slow, for no known reason, and Fe(CO)4 with H2, which changes spin, 20,000 times too fast. Its 20 activation energies are off by 7 kJ/mol (42%), which missed. In that order CCSD(T), which lacks that Ti case, is off by 6%, 16%, elevenfold, eightfold and 21%. Four more cases have no calculated rate. Nearly all the rates are of silanes and germanes, and none is of Mo, W, Ru, Rh or Ir, nor of an exchange between centres, a silylation, an addition to an oxo or a transfer of O. The second reactant is a small molecule that stands for one site of a surface, and its other groups only cap the bonds that would go on into the solid. It's free in the gas, so it lacks the solid's stiffness, crowding and neighbouring sites, and a cap that bends round and binds can set a value or a trend. Each molecule is taken as a monomer, though some dimerise, as many of Al's do. No site's model was checked against a measurement on a surface. So a small difference between two sites may be chance."], "members": [{"member": "MoO2Br2 + SiCl(OSiH3)3 → MoO(OSi(OSiH3)3)Br2Cl", "note": "The highest saddle is also held by another of the model's groups (Mo–H 2.53 Å, order 0.13). Unless that is a neighbouring group of the site itself, a surface may not offer it, so the saddle may lie too low.", "ωB97M-V": 74.3, "PW6B95-D3(BJ)": 53.8, "PBE0-D3(BJ)": 63.7, "r²SCAN-D4": 66.0}, {"member": "MoOCl4 + SiCl(OSiH3)3 → Mo(OSi(OSiH3)3)Cl5", "ωB97M-V": 118.9, "PW6B95-D3(BJ)": 93.5, "PBE0-D3(BJ)": 103.4, "r²SCAN-D4": 97.7}, {"member": "MoOF4 + SiCl(OSiH3)3 → Mo(OSi(OSiH3)3)ClF4", "ωB97M-V": 116.2, "PW6B95-D3(BJ)": 101.6, "PBE0-D3(BJ)": 108.1, "r²SCAN-D4": 95.8}, {"member": "RuO4 + SiCl(OSiH3)3 → RuO3(OSi(OSiH3)3)Cl", "note": "Its own record has doubts.", "ωB97M-V": 126.8, "PW6B95-D3(BJ)": 115.4, "PBE0-D3(BJ)": 124.0, "r²SCAN-D4": 115.5}], "agreement": {"margin": 4.0, "all methods": {"on_each_member's_sign": {"agree": 4, "disagree": 0}, "on_each_pair's_order": {"agree": 5, "disagree": 0, "too_close_to_tell": 1}}, "PW6B95-D3(BJ) against ωB97M-V": {"on_each_member's_sign": {"agree": 4, "disagree": 0}, "on_each_pair's_order": {"agree": 5, "disagree": 0, "too_close_to_tell": 1}, "mean_difference": -18.0, "mean_absolute_difference_as_percent_of_the_mean_size": 16.5, "mean_absolute_difference_in_changes_between_members_as_percent_of_their_mean_size": 29.9}, "PBE0-D3(BJ) against ωB97M-V": {"on_each_member's_sign": {"agree": 4, "disagree": 0}, "on_each_pair's_order": {"agree": 5, "disagree": 0, "too_close_to_tell": 1}, "mean_difference": -9.25, "mean_absolute_difference_as_percent_of_the_mean_size": 8.5, "mean_absolute_difference_in_changes_between_members_as_percent_of_their_mean_size": 25.3}, "r²SCAN-D4 against ωB97M-V": {"on_each_member's_sign": {"agree": 4, "disagree": 0}, "on_each_pair's_order": {"agree": 5, "disagree": 0, "too_close_to_tell": 1}, "mean_difference": -15.3, "mean_absolute_difference_as_percent_of_the_mean_size": 14.0, "mean_absolute_difference_in_changes_between_members_as_percent_of_their_mean_size": 29.8}}}]}